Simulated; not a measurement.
{"series": "Competing phases: rock-salt SrO with 4 M for Sr in 16 formula units, with its cations in a quasi-random order, stress-free", "what_changes": "M", "about": "These values are gathered from the members' own records, and the series may have further members that aren't given here. A pair of members is compared in the methods that have both. The methods disagree on it if two put it in opposite orders, each by more than any stated margin, and it's otherwise too close to tell if one is within that margin. Signs are counted likewise. A percentage is null where the mean size is within the margin. Agreement between methods doesn't show that they're right.", "quantities": [{"quantity": "its energy over the compounds into which it could split, in meV per formula unit", "methods_and_checks": ["DFT in VASP at 0 K, in small ordered cells, from structures that the learned potential PET-MAD proposed. Each functional has its own relaxations, but for HSE06, which is on the r²SCAN+rVV10 structures. For such cells it has no check against measurements. A doped cell is one arrangement in one shape of cell, either of which can decide the sign of a change."], "members": [{"member": "Ba", "note": "As the cell repeats, its added Ba atoms form endless rows of sites under 4 Å apart.", "r²SCAN+rVV10": 44.7, "PBEsol": 39.0, "LDA": 42.7, "HSE06": 43.0}, {"member": "Be", "note": "As the cell repeats, its added Be atoms form endless rows of sites under 4 Å apart. From some starts the learned potential relaxed the rock-salt cell into another structure, which it put about 31 meV per formula unit lower, so that cell is probably only metastable.", "r²SCAN+rVV10": 286.9, "PBEsol": 262.7, "LDA": 290.6, "HSE06": 249.2}, {"member": "Mg", "note": "As the cell repeats, its added Mg atoms form endless rows of sites under 4 Å apart.", "r²SCAN+rVV10": 319.5, "PBEsol": 279.1, "LDA": 295.6, "HSE06": 303.8}], "agreement": {"margin": 1.5, "all methods": {"on_each_member's_sign": {"agree": 3, "disagree": 0}, "on_each_pair's_order": {"agree": 3, "disagree": 0}}, "PBEsol against r²SCAN+rVV10": {"on_each_member's_sign": {"agree": 3, "disagree": 0}, "on_each_pair's_order": {"agree": 3, "disagree": 0}, "mean_difference": -23.4, "mean_absolute_difference_as_percent_of_the_mean_size": 10.8, "mean_absolute_difference_in_changes_between_members_as_percent_of_their_mean_size": 12.6}, "LDA against r²SCAN+rVV10": {"on_each_member's_sign": {"agree": 3, "disagree": 0}, "on_each_pair's_order": {"agree": 3, "disagree": 0}, "mean_difference": -7.4, "mean_absolute_difference_as_percent_of_the_mean_size": 4.5, "mean_absolute_difference_in_changes_between_members_as_percent_of_their_mean_size": 10.0}, "HSE06 against r²SCAN+rVV10": {"on_each_member's_sign": {"agree": 3, "disagree": 0}, "on_each_pair's_order": {"agree": 3, "disagree": 0}, "mean_difference": -18.4, "mean_absolute_difference_as_percent_of_the_mean_size": 8.5, "mean_absolute_difference_in_changes_between_members_as_percent_of_their_mean_size": 13.1}}}]}